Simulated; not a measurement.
{"formula": "Bi2V3S6", "space_group": "P6_3/mcm", "property": "orbital make-up of the electronic states", "method": {"name": "r²SCAN, with Löwdin's projections of the states", "program": "our DFT code", "known_error": "In our tests on 61 crystals, our DFT code and VASP agreed within 0.05 eV on a centre and 1 point on a share nine times in ten, but another choice of orbitals often changes a share by 10 to 60% of itself, and typically moves a centre by 0.1 eV, or by 0.3 for an early metal's d and 0.7 for a metal's p."}, "notes": ["Our DFT code projects the states on free atoms' orbitals, made orthogonal by Löwdin's method, and our own script averages over energy, so counts and shares are approximate.", "A shell's centre is the mean energy of the middle 80% of its filled states, over all its element's atoms, and its marks are the means around their 10% and 90% points. Its count includes its share of the bonds, so a formally empty shell has one too.", "Energies are from the Fermi level, and states are counted down to −17 eV. A shell may have gaps between its marks, so its centre is a mean and needn't be a level. Weight in a distant band can pull a mark far out, and the centre too.", "Densities of states are of both spins, and are converged to about 5%, except beside narrow peaks and in dips. Those at the Fermi level are averaged over about 0.1 eV, so beside a steep edge they take in its tail.", "The rest of the states lies in shells that aren't named, such as most elements' outer s, or in no orbital, as between the atoms. Most metals' empty p shells aren't projected on, so their neighbours' counts and shares take in part of that weight.", "These states are calculated without spin–orbit coupling, which would split Bi 6p.", "The remaining notes are on the crystal's structure and ground state.", "Without a U, r²SCAN can turn an insulating sulfide or selenide with moments into a metal, as r²SCAN did GaV₄S₈ in our tests, though most such metals had no gap in HSE06 either.", "r²SCAN can give a metal moments that are too large, or that the real one lacks, and can choose the wrong order."], "caution": "The crystal's structure or ground state is in some doubt; see the notes after the results.", "values": {"filled_shells": {"Bi 6s": {"electrons_per_atom": 1.9, "centre_eV": -10.94, "lower_mark_eV": -12.9, "upper_mark_eV": -6.4}, "Bi 6p": {"electrons_per_atom": 2.7, "centre_eV": -2.97, "lower_mark_eV": null, "upper_mark_eV": -1.0}, "V 3d": {"electrons_per_atom": 3.9, "centre_eV": -2.48, "lower_mark_eV": -6.7, "upper_mark_eV": -0.4}, "S 3p": {"electrons_per_atom": 4.5, "centre_eV": -3.79, "lower_mark_eV": -5.9, "upper_mark_eV": -1.9}}, "states_at_the_fermi_level_per_eV_per_atom": 0.11, "mean_states_per_eV_per_atom_in_ranges_from_the_fermi_level": {"−1.5 to 0 eV": 0.4, "−0.3 to 0 eV": 0.43, "0 to 0.3 eV": 0.13, "0 to 1.5 eV": 0.48}, "shares_at_the_fermi_level_percent": {"V 3d": 71, "Bi 6p": 12, "S 3p": 11, "Bi 6s": 1, "the rest": 5}, "states_at_the_fermi_level_per_eV_per_atom_of_its_element": {"Bi 6s": 0.007, "Bi 6p": 0.074, "V 3d": 0.29, "S 3p": 0.023}}, "structure": {"cell": {"a": 5.619, "c": 16.94}, "sites": [["Bi", "4d", "1/3", "2/3", 0], ["V", "6g", 0.3219, 0, 0.25], ["S", "4e", 0, 0, 0.1616], ["S", "8h", "1/3", "2/3", 0.1666]], "relaxed_in": "r²SCAN", "starting_structure": "a guess, made by putting other elements into another crystal's structure, and relaxing or resizing it with learned potentials"}, "ground_state": {"method": "r²SCAN", "program": "our DFT code", "energy_above_hull_meV_per_atom": 55, "magnetic_order": "antiferromagnetic"}, "notes_on_the_results": {"notes": ["Part of Bi 6p lies far down, among the s bands, which pull its lower mark down to −8.3 eV, so that isn't given as a value.", "Within 1.5 eV of the Fermi level the density of states, per eV and atom and averaged over about 0.1 eV, is highest (0.96) at +1.25 eV. Within 1.5 eV of the Fermi level it is lowest (0.093) at +0.05 eV.", "The remaining notes are on the crystal's structure and ground state.", "In its magnetic order, a distortion shifts atoms by up to 0.03 Å, which is averaged out in the structure that is given.", "Spin–orbit coupling takes the ground state's density of states at the Fermi level from 0.11 to 0.09 per eV per atom."]}, "run_times": {"this_property": ["Our DFT code, r²SCAN single point with density of states (44 atoms, 84 k-points, 336-point k-mesh for the density of states, spin-polarised): 8.9 min on 16 vCPUs (AMD EPYC)."]}}